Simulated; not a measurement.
{"formula": "La2Au5Al8Si2", "space_group": "Cmmm", "property": "plasma frequency and Fermi velocity", "method": {"name": "r²SCAN", "program": "The DFT code and BoltzTraP2 26.3.1", "known_error": "In our tests on 28 metals, its plasma frequencies missed the measured ones by 13% in the median and were mostly too high, most of all in the magnets Fe and FeSn, at 1.7 and 2.6 times the measured."}, "notes": ["BoltzTraP2 interpolated the bands from 6675 irreducible k-points. The sums over the Fermi surface are at 300 K, without spin–orbit coupling. The plasma frequency is Drude's, unscreened. All electrons are taken to have one mean free path λ, which isn't calculated. Correlations that make electrons heavier are left out."], "structure": {"cell": {"a": 4.279, "b": 35.944, "c": 4.311}, "sites": [["La", "4i", 0, 0.2004, 0], ["Au", "2c", 0.5, 0, 0.5], ["Au", "4i", 0, 0.0824, 0], ["Au", "4j", 0, 0.3357, 0.5], ["Al", "4i", 0, 0.3763, 0], ["Al", "4i", 0, 0.4587, 0], ["Al", "4j", 0, 0.0418, 0.5], ["Al", "4j", 0, 0.1236, 0.5], ["Si", "4j", 0, 0.2665, 0.5]], "relaxed_in": "r²SCAN", "starting_structure": "a guess, made by putting other elements into another crystal's structure, and relaxing or resizing it with learned potentials"}, "values": {"plasma_frequency_eV": 4.57, "rms_fermi_velocity_1e5_m_per_s": 6.54, "resistivity_times_mean_free_path_1e-16_ohm_m2": 16.7, "lowest_plasma_frequency_eV": 2.88, "highest_plasma_frequency_eV": 5.23, "resistivity_times_mean_free_path_along_best_axis_1e-16_ohm_m2": 13.2, "resistivity_times_mean_free_path_along_worst_axis_1e-16_ohm_m2": 34.9}, "ground_state": {"method": "r²SCAN", "program": "dft", "energy_above_hull_meV_per_atom": 1, "magnetic_order": "none"}, "notes_on_the_results": {"notes": ["The plasma frequency is 5.23 eV along c, 5.19 along a and 2.88 along b, with a root mean square of 4.57. On their own k-mesh, these sums have 0.36 states per eV and atom at the Fermi level.", "The resistivity times λ is 13.2 × 10⁻¹⁶ Ω m² along a, 13.3 along c and 34.9 along b, with a harmonic mean of 16.7."]}, "run_times": {"this_property": ["r²SCAN single point with band energies, 18 runs (17 atoms, 160 k-points): from 14 s (bands at 85 k-points) to 64 s (bands at 1,112 k-points) on 16 vCPUs (AMD EPYC), summing to 11 min.", "BoltzTraP2, band interpolation and Boltzmann transport, 5 runs (17 atoms, 8 bands): from 5 s (85 irreducible k-points) to 39 s (2,475 irreducible k-points) on 4 vCPUs (Intel Xeon), summing to 62 s.", "BoltzTraP2, band interpolation and Boltzmann transport (17 atoms, 8 bands, 6,675 irreducible k-points): 2.8 min on 32 vCPUs (AMD EPYC).", "Together these used 4.6 vCPU-hours."]}}